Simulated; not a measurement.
{"formula": "Hf2S3", "space_group": "Cc", "property": "Bader charges", "method": {"name": "r²SCAN, with Bader's analysis of the density", "program": "our DFT code", "known_error": "In our tests on over 100 crystals, our DFT code's and VASP's mean charges of an element differed by 0.01 e in the median, and by about 0.3 e at most, in perchlorates, where our DFT code's match a calculation with all the electrons."}, "notes": ["Sites are numbered by element in the order of the structure's list, and are given only where an element's atoms differ by 0.05 e or more.", "A Bader charge is not an oxidation state: in a salt it's usually smaller, and in an alloy it also counts how the atoms share the space.", "Our own script averages the atoms' charges, and gives any maximum of the density on a bond between two like atoms of a non-metal or metalloid to those atoms.", "Electrons between the atoms, as in an electride, count as an atom's unless the density has a maximum there.", "The values leave out spin–orbit coupling."], "values": {"mean_charges_e": {"Hf": 1.96, "S": -1.31}, "charges_of_unlike_sites_e": {"Hf1": 1.93, "Hf2": 1.97, "Hf3": 1.97, "Hf4": 1.98, "S1": -1.28, "S2": -1.33, "S3": -1.27, "S4": -1.34, "S5": -1.28, "S6": -1.35}, "mean_basin_volumes_Å3": {"Hf": 12.8, "S": 24.7}}, "structure": {"cell": {"a": 10.721, "b": 6.182, "c": 12.546, "beta": 106.37}, "sites": [["Hf", "4a", 0, 0.0844, 0], ["Hf", "4a", 0.0916, 0.0839, 0.2708], ["Hf", "4a", 0.1708, 0.4206, 0.5049], ["Hf", "4a", 0.3439, 0.0884, 0.0058], ["S", "4a", 0.0484, 0.4125, 0.1335], ["S", "4a", 0.132, 0.2579, 0.8782], ["S", "4a", 0.2104, 0.0806, 0.6277], ["S", "4a", 0.2984, 0.2501, 0.3782], ["S", "4a", 0.3824, 0.4185, 0.1339], ["S", "4a", 0.458, 0.2424, 0.8764]], "relaxed_in": "r²SCAN", "starting_structure": "a guess, made by putting other elements into another crystal's structure, and relaxing or resizing it with learned potentials"}, "ground_state": {"method": "r²SCAN", "program": "our DFT code", "energy_above_hull_meV_per_atom": 3, "magnetic_order": "none"}, "run_times": {"this_property": ["Our DFT code, r²SCAN single point with Bader charges (20 atoms, 240 k-points): 68 s on 16 vCPUs (AMD EPYC)."]}}